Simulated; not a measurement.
{"property": "segregation of a dopant, solute or vacancy to a planar fault", "host": "GaAs", "host_structure": "zinc-blende", "fault": "extrinsic stacking fault on (1 1 1)", "guest": "Mn on a site of Ga, at a charge of −1", "series": ["Guests on sites of Ga at the extrinsic stacking fault on (1 1 1) in zinc-blende GaAs"], "definition": "A segregation energy is that of the cell with the guest at a site, less that with it at the reference, 11.1 Å from the fault's middle. A negative one means that the fault binds the guest. The cell has a uniform background of opposite charge, and no free carriers. The record is for this charge alone, which needn't be the stable one. The fault is polar: in r²SCAN an electron's potential energy steps by +0.003 eV across it, as the height rises towards the cation face. So a negative guest lies 0.003 eV higher anywhere above the fault, until free carriers screen the step. Its energies are shifted to count from the crystal on the other side, with the repeated cell's own field taken out. Every method takes r²SCAN's step, so they agree more than they otherwise would. ", "method": "r²SCAN in VASP 6.6.1, with plane waves and PAW, in a fixed periodic cell of 168 sites, in which the faults lie 23 Å apart and the guest 13.9 Å from its images. The learned potential PET-MAD, which knows no charge, relaxed 24 starts, with the guest or its neighbours pushed off each site. r²SCAN relaxed every atom, from each ideal site, shaken and without symmetry. It took the PAW files As, Ga and Mn_pv, and our own optimiser moved the atoms. Any Bader charges are critic2's, on VASP's grid, and any moments are within the PAW spheres. The plane waves had a cutoff of 350 eV, with Gaussian smearing of 0.01 eV, and energies are taken to zero width. The k-mesh was 2×2×1, shifted off Γ. Each final structure was run with and without spin, unless it had closed shells and a gap of over 0.4 eV, and the lower state kept. HSE06 and PBEsol repeated the main sites as single points on r²SCAN's structures, at 350 and 350 eV. The structures were scaled by 1.002 for PBEsol, which brings the pure host to that functional's own volume. HSE06 began from r²SCAN's spin, at the one k-point (¼, ¼, ¼) and with a coarser grid for the orbitals, and its energies add r²SCAN's change from those to its own mesh and grid. There is no spin–orbit coupling, and no vibration or temperature. Neighbours are listed out to 3.00 Å, or to 1.22 times the nearest one's distance if that is more. The clean fault's and the perfect crystal's values are from smaller cells, with their own meshes and cutoffs. VASP's warning BRMIX is harmless where it comes from starting a charged cell with neutral atoms' densities.", "known_errors": "No segregation energy has been checked against a measurement. Wider or longer cells moved ten guests' energies by 0.003 eV (3%) on average, and at most by 0.019. A search with about three times the starts, and harder shakes, changed one of 32 cases drawn at random by over 0.01 eV: an interstitial H, by 0.08. None of those guests had a lone pair. Any checks and tests that are quoted were made in another program, our DFT code, on like cells. On 33 cases in semiconductors, the two programs' segregation energies differed on average by 0.005 eV (2%) in r²SCAN and 0.004 (2%) in HSE06, and at most by 0.04 of 1.5 eV.", "segregation_energy_on_the_site_nearest_the_fault's_middle_eV": {"r2SCAN": 0.0, "HSE06": -0.004, "PBEsol": 0.007}, "agreement": "Every method is within 0.01 of zero.", "lowest_site_near_the_fault": {"height_ang": -4.52, "segregation_energy_eV": {"r2SCAN": -0.021, "HSE06": -0.02, "PBEsol": -0.015}}, "sites": [{"height_ang": -1.23, "segregation_energy_eV": {"r2SCAN": 0.0, "HSE06": -0.004, "PBEsol": 0.007}, "r2SCAN": {"without_the_guest": {"stacking": "cubic", "neighbours_ang": "4 As at 2.456"}, "neighbours_ang": "4 As at 2.491", "move_off_the_site_ang": 0.01, "bader_charge_e": 0.9, "moment_muB": 4.22, "gap_on_a_mesh_that_misses_the_band_edges_eV": 1.44}}, {"height_ang": 2.05, "segregation_energy_eV": {"r2SCAN": -0.016, "HSE06": -0.017, "PBEsol": -0.01}, "r2SCAN": {"without_the_guest": {"stacking": "hexagonal", "neighbours_ang": "3 As at 2.458, 1 As at 2.470"}, "neighbours_ang": "1 As at 2.487, 3 As at 2.493", "move_off_the_site_ang": 0.01, "bader_charge_e": 0.9, "moment_muB": 4.22, "gap_on_a_mesh_that_misses_the_band_edges_eV": 1.45}}, {"height_ang": -4.52, "segregation_energy_eV": {"r2SCAN": -0.021, "HSE06": -0.02, "PBEsol": -0.015}, "r2SCAN": {"without_the_guest": {"stacking": "hexagonal", "neighbours_ang": "3 As at 2.458, 1 As at 2.469"}, "neighbours_ang": "2 As at 2.488, 2 As at 2.495", "move_off_the_site_ang": 0.01, "bader_charge_e": 0.9, "moment_muB": 4.22, "gap_on_a_mesh_that_misses_the_band_edges_eV": 1.46}}, {"height_ang": 5.34, "segregation_energy_eV": {"r2SCAN": 0.001}, "r2SCAN": {"without_the_guest": {"stacking": "cubic", "neighbours_ang": "4 As at 2.457"}, "neighbours_ang": "4 As at 2.491", "move_off_the_site_ang": 0.01, "bader_charge_e": 0.9, "moment_muB": 4.22, "gap_on_a_mesh_that_misses_the_band_edges_eV": 1.46}}, {"height_ang": 8.61, "segregation_energy_eV": {"r2SCAN": 0.004}, "r2SCAN": {"without_the_guest": {"stacking": "cubic", "neighbours_ang": "4 As at 2.456"}, "neighbours_ang": "2 As at 2.484, 2 As at 2.490", "move_off_the_site_ang": 0.02, "bader_charge_e": 0.9, "moment_muB": 4.22, "gap_on_a_mesh_that_misses_the_band_edges_eV": 1.49}}, {"height_ang": -11.07, "role": "the reference", "stands_at_eV": 0.0, "r2SCAN": {"without_the_guest": {"stacking": "cubic", "neighbours_ang": "4 As at 2.456"}, "neighbours_ang": "3 As at 2.485, 1 As at 2.491", "move_off_the_site_ang": 0.01, "bader_charge_e": 0.9, "moment_muB": 4.22, "gap_on_a_mesh_that_misses_the_band_edges_eV": 1.5}}], "clean_fault_r2SCAN": {"energy_mJ_per_m2": 49.5, "expansion_along_the_normal_ang": 0.04, "volume_for_each_site_ang3": 22.85}, "perfect_crystal_r2SCAN": {"space_group": "F-43m (216)", "unstrained_cell_to_which_the_indices_refer": {"a_ang": 5.672, "b_ang": 5.672, "c_ang": 5.672, "alpha": 90.0, "beta": 90.0, "gamma": 90.0}, "bulk_modulus_at_fixed_shape_and_sites_GPa": 74, "unstrained_gap_on_its_own_denser_mesh_eV": 0.98}, "structures_r2SCAN": {"about": "The atoms are those nearest the guest, in Å from it, with z along the fault's normal.", "cell_ang": [[12.032, -6.947, 0.0], [0.0, 13.893, 0.0], [0.0, 0.0, 22.962]], "at_a_height_of_-1.23_ang": ["Mn 0.000 0.000 0.000", "As 0.001 -0.007 2.489", "As 0.001 2.349 -0.826", "As -2.034 -1.182 -0.824", "As 2.035 -1.181 -0.824", "Ga -1.983 3.481 -0.008", "Ga 1.983 3.482 -0.009", "Ga 0.001 2.332 -3.263", "Ga 4.011 -0.035 -0.009", "Ga -4.010 -0.036 -0.009", "Ga -2.023 -1.176 -3.262", "Ga 1.984 1.138 3.300", "Ga -1.983 1.137 3.302", "Ga 2.025 -1.176 -3.262", "Ga -2.029 -3.467 -0.009", "Ga 2.029 -3.466 -0.009", "Ga 0.001 -2.297 3.301", "As 0.001 -0.006 -4.076"], "at_the_reference": ["Mn 0.000 0.000 0.000", "As 2.030 1.171 -0.825", "As -2.032 1.171 -0.824", "As -0.001 -2.346 -0.824", "As -0.002 -0.001 2.491", "Ga 2.028 1.170 -3.252", "Ga -2.030 1.170 -3.251", "Ga -0.002 -2.344 -3.251", "Ga 2.028 3.459 -0.015", "Ga 4.010 0.026 -0.015", "Ga -2.031 3.458 -0.015", "Ga 1.983 -1.147 3.293", "Ga 1.980 -3.488 -0.015", "Ga -0.001 2.290 3.293", "Ga -4.012 0.026 -0.014", "Ga -1.985 -1.147 3.293", "Ga -1.982 -3.489 -0.015"]}, "run_times": ["r²SCAN relaxation of the perfect crystal, in VASP (2 atoms): 119 s on 16 vCPUs (AMD EPYC).", "r²SCAN relaxation of a fault, with single points of it and of the perfect crystal, in VASP, 2 runs (14 to 32 atoms): 444 to 1,032 s each on 32 vCPUs (AMD EPYC).", "a search of a guest's sites and forms on the learned potential PET-MAD (168 atoms): 90 s on 16 vCPUs (AMD EPYC).", "r²SCAN runs of the wide cell without a guest, in VASP, 2 runs (168 atoms): 401 to 2,397 s each on 32 vCPUs (AMD EPYC).", "r²SCAN relaxation and single point of a guest at one site, in VASP, 6 runs (168 atoms): 3,818 to 9,366 s each on 32 vCPUs (AMD EPYC, Intel Xeon).", "HSE06 single points on r²SCAN's structures, in VASP, 4 runs (168 atoms): 3,811 to 4,290 s each on 32 vCPUs (AMD EPYC).", "PBEsol search for the perfect crystal's volume, in VASP (2 atoms): 22 s on 16 vCPUs (Intel Xeon).", "PBEsol single points on r²SCAN's structures, in VASP, 4 runs (168 atoms): 764 to 909 s each on 32 vCPUs (AMD EPYC)."]}